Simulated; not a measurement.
{"property": "segregation of a dopant, solute or vacancy to a planar fault", "host": "W", "host_structure": "bcc", "fault": "top of the slip by 1/2[1 1 -1] on (1 1 2)", "guest": "Pb on a site of W", "series": ["Guests on sites of W at the top of the slip by 1/2[1 1 -1] on (1 1 2) in bcc W"], "definition": "A segregation energy is that of the cell with the guest at a site, less that with it at the reference, 11.1 Å from the fault's middle. A negative one means that the fault binds the guest. The crystal has slipped by 0.43 of the vector, where its energy is highest, so a negative one lowers the barrier to slip.", "method": "r²SCAN, with plane waves and PAW, in a fixed periodic cell of 102 sites, in which the faults lie 22 Å apart and the guest 9.0 Å from its images. The learned potential PET-MAD, which knows no charge, relaxed 15 starts, with the guest or its neighbours pushed off each site. r²SCAN relaxed every atom, from each ideal site, keeping each start's symmetry, with each atomic plane's centre held sideways. The plane waves faded out smoothly about a cutoff of 330 eV, with Gaussian smearing of 0.2 eV, and energies are taken to zero width. It was relaxed on 4×4×1 k-points, and its energy is on 7×7×2. The DFT code's search for lower electronic states ran on each final structure, on the coarser mesh, and included magnetic ones. PBEsol and RPBE repeated the main sites as single points on r²SCAN's structures, at 330 and 330 eV. The structures were scaled by 0.995 for PBEsol and 1.009 for RPBE, which brings the pure host to that functional's own volume. There is no spin–orbit coupling, and no vibration or temperature. Neighbours are listed out to 3.35 Å, or to 1.22 times the nearest one's distance if that is more.", "known_errors": "These segregation energies haven't been checked against measurements. Wider or longer cells, or denser k-meshes, moved the energies of ten substitutional solutes in nonmagnetic elemental metals by 0.005 eV (5%) on average, and at most by 0.02. Larger cells weren't tried in compounds. A search with three times the starts and no symmetry changed one of 13 cases drawn at random, none of them an interstitial, by over 0.01 eV. That was Ni in TiN, by 0.06, which can leave its site in several directions. A metal's expansion is an estimate, corrected by the finer mesh's stress and a guessed stiffness, and can differ by 0.05 Å from its relaxed structure's.", "segregation_energy_on_the_site_nearest_the_fault's_middle_eV": {"r2SCAN": -1.51, "PBEsol": -1.442, "RPBE": -1.409}, "agreement": "The methods agree on the sign. They span 0.101, or 7% of their mean size.", "sites": [{"height_ang": -0.75, "segregation_energy_eV": {"r2SCAN": -1.51, "PBEsol": -1.442, "RPBE": -1.409}, "r2SCAN": {"without_the_guest": {"neighbours_ang": "2 W at 2.713, 5 W at 2.743, 1 W at 2.869, 3 W at 3.168", "bader_charge_e": -0.03}, "neighbours_ang": "2 W at 2.768, 2 W at 2.809, 1 W at 2.823, 1 W at 2.860, 1 W at 2.949, 1 W at 2.956, 2 W at 3.171, 1 W at 3.204", "move_off_the_site_ang": 0.04, "bader_charge_e": -0.28, "segregation_on_the_coarser_mesh_eV": -1.536}}, {"height_ang": -2.04, "segregation_energy_eV": {"r2SCAN": -0.66, "PBEsol": -0.609, "RPBE": -0.597}, "r2SCAN": {"without_the_guest": {"neighbours_ang": "1 W at 2.736, 4 W at 2.743, 2 W at 2.747, 1 W at 2.869, 1 W at 3.162, 4 W at 3.169", "bader_charge_e": 0.03}, "neighbours_ang": "2 W at 2.820, 1 W at 2.831, 1 W at 2.839, 2 W at 2.848, 1 W at 2.868, 1 W at 2.893, 2 W at 3.138, 2 W at 3.225, 1 W at 3.231", "move_off_the_site_ang": 0.1, "bader_charge_e": -0.28, "segregation_on_the_coarser_mesh_eV": -0.699}}, {"height_ang": -3.34, "segregation_energy_eV": {"r2SCAN": 0.09}, "r2SCAN": {"without_the_guest": {"neighbours_ang": "1 W at 2.732, 2 W at 2.738, 5 W at 2.745, 1 W at 3.158, 2 W at 3.163, 3 W at 3.170", "bader_charge_e": 0.01}, "neighbours_ang": "1 W at 2.808, 6 W at 2.826, 1 W at 2.831, 4 W at 3.169, 2 W at 3.174", "move_off_the_site_ang": 0.01, "bader_charge_e": -0.26, "segregation_on_the_coarser_mesh_eV": 0.047}}, {"height_ang": -9.8, "segregation_energy_eV": {"r2SCAN": 0.022}, "r2SCAN": {"without_the_guest": {"neighbours_ang": "8 W at 2.744, 6 W at 3.169", "bader_charge_e": 0.0}, "neighbours_ang": "7 W at 2.825, 1 W at 2.830, 5 W at 3.171, 1 W at 3.178", "move_off_the_site_ang": 0.0, "bader_charge_e": -0.26, "segregation_on_the_coarser_mesh_eV": -0.001}}, {"height_ang": -11.09, "role": "the reference", "stands_at_eV": 0.0, "r2SCAN": {"without_the_guest": {"neighbours_ang": "8 W at 2.744, 6 W at 3.169", "bader_charge_e": 0.0}, "neighbours_ang": "8 W at 2.825, 4 W at 3.170, 2 W at 3.176", "move_off_the_site_ang": 0.0, "bader_charge_e": -0.26}}], "relaxation_volume_at_the_reference_from_the_cell's_pressure_r2SCAN_ang3": 5.7, "clean_fault_r2SCAN": {"energy_mJ_per_m2": 2019, "expansion_along_the_normal_ang": 0.19, "volume_for_each_site_ang3": 16.05}, "perfect_crystal_r2SCAN": {"space_group": "Im-3m (229)", "unstrained_cell_to_which_the_indices_refer": {"a_ang": 3.169, "b_ang": 3.169, "c_ang": 3.169, "alpha": 90.0, "beta": 90.0, "gamma": 90.0}, "bulk_modulus_at_fixed_shape_and_sites_GPa": 319}, "structures_r2SCAN": {"about": "The atoms are those nearest the guest, in Å from it, with z along the fault's normal.", "cell_ang": [[0.0, -8.963, 0.0], [8.233, 4.482, 0.0], [0.65, -2.241, 22.181]], "at_a_height_of_-0.75_ang": ["Pb 0.000 0.000 0.000", "W -0.303 2.311 1.493", "W -0.301 -2.313 1.492", "W -0.935 2.284 -1.340", "W -0.937 -2.283 -1.342", "W 0.929 -0.001 -2.666", "W 0.645 0.000 2.786", "W 2.948 0.000 -0.052", "W -2.956 0.001 -0.038", "W 1.832 -2.222 -1.325", "W 1.836 2.223 -1.325", "W -1.846 0.001 -2.618", "W -2.119 -0.001 2.788", "W 2.490 2.277 1.481", "W 2.494 -2.274 1.481", "W -3.003 -2.255 1.477", "W -3.010 2.258 1.476", "W 3.373 0.001 2.739", "W -0.002 4.481 -0.081", "W -3.663 -2.230 -1.338", "W -3.662 2.232 -1.337", "W -0.008 -2.242 -3.921", "W -0.008 2.244 -3.921", "W 3.677 0.000 -2.641", "W -1.188 2.247 4.066", "W -1.188 -2.245 4.067", "W 1.561 2.246 4.066", "W 1.562 -2.245 4.066"], "at_the_reference": ["Pb 0.000 0.000 0.000", "W 0.932 2.308 1.335", "W -0.932 -2.308 -1.335", "W 0.933 -2.309 1.334", "W 2.825 0.000 0.001", "W -0.933 2.309 -1.334", "W -2.825 0.000 -0.001", "W 0.934 0.000 -2.669", "W -0.934 0.000 2.669", "W 1.839 -2.234 -1.296", "W -1.839 2.234 1.296", "W 1.840 2.233 -1.296", "W -1.840 -2.233 1.296", "W 1.832 0.000 2.594", "W -1.832 0.000 -2.594", "W 3.651 -2.241 1.308", "W -3.651 2.241 -1.308", "W 3.651 2.241 1.308", "W -3.651 -2.241 -1.308", "W 0.000 4.482 0.000", "W -3.668 0.000 2.602", "W 3.668 0.000 -2.602", "W -0.001 -2.251 -3.900", "W 0.001 2.251 3.900", "W 0.000 2.250 -3.900", "W 0.000 -2.250 3.900"]}, "run_times": ["r²SCAN relaxation of the perfect crystal, in the DFT code (1 atoms): 11 s on 8 vCPUs (AMD EPYC).", "r²SCAN single points of the perfect crystal, in the DFT code (17 atoms): 306 s on 8 vCPUs (AMD EPYC).", "r²SCAN relaxations and single points along a slip, in the DFT code, 2 runs (17 atoms): 165 to 1,400 s each on 16 vCPUs (AMD EPYC).", "a search of a guest's sites and forms on the learned potential PET-MAD (102 atoms): 45 s on 16 vCPUs (AMD EPYC).", "r²SCAN runs of the wide cell without a guest, in the DFT code, 2 runs (102 atoms): 103 to 457 s each on 16 vCPUs (AMD EPYC).", "r²SCAN relaxation and single point of a guest at one site, in the DFT code, 5 runs (102 atoms): 878 to 2,169 s each on 16 vCPUs (AMD EPYC, Intel Xeon).", "PBEsol search for the perfect crystal's volume, in the DFT code (1 atoms): 5 s on 8 vCPUs (AMD EPYC).", "PBEsol single points on r²SCAN's structures, in the DFT code, 3 runs (102 atoms): 937 to 1,122 s each on 16 vCPUs (AMD EPYC 9755, Intel Xeon).", "RPBE search for the perfect crystal's volume, in the DFT code (1 atoms): 5 s on 8 vCPUs (AMD EPYC).", "RPBE single points on r²SCAN's structures, in the DFT code, 3 runs (102 atoms): 642 to 809 s each on 16 vCPUs (AMD EPYC 9755, Intel Xeon 6975P-C)."]}